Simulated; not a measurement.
{"reaction": "Ir(MeCp)(cod) + CH3 → Ir(cyclo[CH2CH2CHCHCH2CHCHCH])(MeCp) + CH4", "what": "Abstraction in the gas: CH3 takes H from C.", "abbreviations": {"MeCp": "methylcyclopentadienyl, C6H7", "cod": "1,5-cyclooctadiene, C8H12"}, "about": "One reaction of two uncharged molecules in the gas. The first is a precursor for atomic layer or chemical vapour deposition, a fragment of one or the product of its earlier exchanges, and the other a co-reactant, etchant, by-product or radical that it may meet. Such reactions run where doses overlap, and are only analogues of those on a surface. The reaction was listed by rule, so the same pair may react faster in another way, and its molecules may never have been made. Each is taken as a monomer, though some, such as BH3 and many of Al's, dimerise. Formulas show which atoms are joined, and no multiple bonds.", "method": {"program": "PySCF 2.15.1, in Gaussian basis sets with density fitting. Elements beyond Kr have scalar-relativistic core potentials, and lighter ones no relativity.", "search": "The learned potential OrbMol-v2 searched each molecule's shapes, conformers and spins. It sought the path from random guesses with the bonds half made, and by drawing the free molecules together, and followed each saddle down on both sides. Isomers of one complex are taken to interconvert freely.", "structures": "The lowest few forms of each molecule and the lowest path's saddles were relaxed in ωB97X-D3(BJ), in def2-TZVP with def2-SVP on C and H. So were that path's intermediates, and the reactants' complex and the deepest one where the potential binds them by over 34 kJ/mol, in one whole spin. That functional also gave the harmonic vibrations (by finite differences), the dipoles, the Mayer bond orders and the Hirshfeld charges, whose free atoms are spherical, spin-restricted Hartree–Fock ones.", "energies": "Single points on those structures in def2-TZVPD, with no counterpoise correction. ωB97M-V is the main method, and each molecule has the spin that is lowest in it. Open shells are unrestricted, and so is a singlet saddle, pair's complex or molecule with a partly filled d shell, where ωB97X-D3(BJ) finds that lower. Those states were tested for stability only in that functional, from which the others start. The d⁰ molecules of Cr, Ru and Os were tested too, unless a doubt says otherwise, but are taken as open shells only where all four functionals prefer that by 8 kJ/mol or more, since exact exchange favours it. Other singlet molecules are restricted and untested. r²SCAN has no exact exchange, and usually puts barriers too low. Spin–orbit coupling is left out, but for the levels of free O, OH and halogen atoms, which are from separate first-order PBE0 runs in our DFT code.", "thermal_terms": "Ideal gases at 1 bar, of rigid rotors with unscaled harmonic vibrations, each in one conformer. The entropy of modes under about 100 cm⁻¹ is damped by Grimme's formula. All the methods share these terms.", "rates": "Transition-state theory from the free reactants over each saddle, with Eckart's tunnelling. That is in series with their meeting, as hard spheres 5 Å across, and with the products' parting, by detailed balance with such a meeting (or for a single product, with its falling apart at kT/h). They're forward rates, in the limit of high pressure, with any complex in a steady state. An error of 10 kJ/mol changes one eightfold at 300 °C. The shared entropies' error can be tenfold too, and isn't in the spread."}, "known_errors": ["Against measurements on small molecules, ωB97M-V missed three of our five marks. Its reaction enthalpies are off by 7 kJ/mol on average (8%) in 27 cases with no transition metal, which passed, and by 20 (24%) in 14 with one, which missed. Its 16 rates of abstraction are off threefold on average, which passed. Its 12 other rates are off twentyfold, and their changes between like cases by 106%, which missed. The worst are its only two of transition metals: Ti(NMe2)4 with NH3 is ten million times too slow, for no known reason, and Fe(CO)4 with H2, which changes spin, 20,000 times too fast. Its 20 activation energies are off by 7 kJ/mol (42%), which missed. In that order CCSD(T), which lacks that Ti case, is off by 6%, 16%, elevenfold, eightfold and 21%. Four more cases have no calculated rate. Nearly all the rates are of silanes and germanes, and none is of Mo, W, Ru, Rh or Ir, nor of an exchange between centres, a silylation, an addition to an oxo or a transfer of O.", "In 47 random cases with a rate, most of them small, a separate search from other random starts gave one over ten times higher in 1 (2%), by 300,000 times, and over ten times lower in 2.", "DFT refines only the potential's lowest saddle for a stage, unless that fails. "], "molecules": {"Ir(MeCp)(cod)": {"spin": "singlet", "reacting_bonds": ["C–H 1.11 Å, order 0.93"], "charges_e": ["Ir +0.19", "C -0.08"], "dipole_D": 1.23, "symmetry_number": 1}, "CH3": {"spin": "doublet", "dipole_D": 0.0, "symmetry_number": 6}, "Ir(cyclo[CH2CH2CHCHCH2CHCHCH])(MeCp)": {"spin": "doublet", "charges_e": ["Ir +0.19"], "dipole_D": 1.47, "symmetry_number": 1}, "CH4": {"spin": "singlet", "reacting_bonds": ["C–H 1.10 Å, order 1.00"], "dipole_D": 0.0, "symmetry_number": 12}}, "reaction_enthalpy_at_298_K_kJ_mol": {"ωB97M-V": -54.4, "PW6B95-D3(BJ)": -64.1, "PBE0-D3(BJ)": -58.3, "r²SCAN-D4": -59.6, "range": "9.7 kJ/mol, 16% of their mean size", "signs": "agree"}, "of_which_zero_point_kJ_mol": 1.4, "reaction_entropy_at_298_K_J_mol_K": 2.6, "ωB97M-V_reaction_free_energy_at_1_bar_kJ_mol": {"100 °C": -55.3, "200 °C": -55.5, "300 °C": -55.6, "400 °C": -55.6}, "paths": [{"whole_spin": "doublet", "tries": 208, "path": "The lowest found. A lower one may exist.", "stages": [{"saddle_between": "the reactants' complex and the products' complex, by descents on the potential, whose saddle is like this one", "imaginary_mode_cm-1": "1593i", "enthalpy_over_the_free_reactants_at_298_K_kJ_mol": {"ωB97M-V": 36.9, "PW6B95-D3(BJ)": 24.7, "PBE0-D3(BJ)": 20.0, "r²SCAN-D4": 18.1, "range": "18.8 kJ/mol, 75% of their mean size", "signs": "agree"}, "of_which_zero_point_kJ_mol": -3.2, "entropy_at_298_K_J_mol_K": -133.6, "parting": ["C–H 1.28 Å, order 0.55"], "forming": ["C–H 1.44 Å, order 0.49"], "charge_on_the_first_reactants_atoms_e": 0.04, "spin_on_them": 0.46, "structure_Å": "Ir 0.00 0.00 0.00; C -1.58 2.82 0.89; H -2.09 3.72 0.50; H -0.79 3.14 1.58; H -2.32 2.25 1.46; C -1.02 2.00 -0.23; C 0.30 2.08 -0.77; H 1.09 2.75 -0.42; C 0.40 1.12 -1.84; H 1.28 0.95 -2.46; C -0.89 0.51 -2.02; H -1.15 -0.23 -2.78; C -1.74 1.03 -1.02; H -2.78 0.75 -0.85; C 1.06 -1.80 -0.20; H 1.23 -2.04 -1.26; C 1.91 -0.78 0.36; H 2.65 -0.35 -0.33; C 2.32 -0.73 1.82; H 2.82 0.24 1.98; H 3.08 -1.50 2.04; C 1.11 -0.84 2.75; H 0.95 -1.88 3.06; H 1.30 -0.28 3.68; C -0.15 -0.30 2.07; H -0.60 0.57 2.57; C -1.08 -1.17 1.39; H -2.14 -0.88 1.43; C -0.85 -2.64 1.20; H -0.97 -3.22 2.33; H -1.67 -3.08 0.61; C 0.52 -2.98 0.62; H 1.24 -3.24 1.42; H 0.45 -3.87 -0.02; C -1.05 -3.84 3.63; H -1.90 -4.54 3.55; H -0.08 -4.33 3.76; H -1.22 -3.00 4.31"}], "lowest_complexes_found": [{"what": "the reactants' complex", "enthalpy_over_the_free_reactants_at_298_K_kJ_mol": {"ωB97M-V": -7.5, "PW6B95-D3(BJ)": -7.7, "PBE0-D3(BJ)": -7.6, "r²SCAN-D4": -6.2, "range": "1.5 kJ/mol, of values near zero", "signs": "agree"}, "entropy_at_298_K_J_mol_K": -100.1, "parting": ["C–H 1.10 Å, order 0.94"], "forming": ["C–H 3.02 Å, order 0.00"], "charge_on_the_first_reactants_atoms_e": 0.01, "spin_on_them": 0.02}]}], "rates": {"°C": [100, 200, 300, 400], "log10_rate_constant_cm3_per_molecule_and_s": {"ωB97M-V": [-17.9, -17.0, -16.4, -15.9], "PW6B95-D3(BJ)": [-16.2, -15.7, -15.3, -14.9], "PBE0-D3(BJ)": [-15.6, -15.2, -14.8, -14.6], "r²SCAN-D4": [-15.4, -15.0, -14.7, -14.4], "range": [2.5, 2.0, 1.7, 1.5]}, "ωB97M-V_log10_chance_per_collision": [-8.6, -7.8, -7.2, -6.8], "ωB97M-V_limited_at_300_°C_by": "a saddle", "ωB97M-V_tunnelling_factor_at_the_highest_saddle": [6.2, 2.9, 2.1, 1.7]}, "run_times": ["search over shapes, conformers and spins, with the learned potential OrbMol-v2, 2 runs (33 to 34 atoms): 147 to 148 s each on 16 vCPUs (Intel Xeon).", "ωB97X-D3(BJ) relaxations and vibrations, and single points in four functionals, in PySCF, 2 runs (33 to 34 atoms): 7,459 to 7,891 s each on 16 vCPUs (Intel Xeon).", "search over shapes, conformers and spins, with the learned potential OrbMol-v2, 2 runs (4 to 5 atoms): 9 to 13 s each on 4 vCPUs (AMD EPYC, Intel Xeon).", "ωB97X-D3(BJ) relaxations and vibrations, and single points in four functionals, in PySCF, 2 runs (4 to 5 atoms): 15 to 17 s each on 4 vCPUs (AMD EPYC).", "search for a reaction's path, with the learned potential OrbMol-v2, 2 runs (38 atoms): 2,525 to 2,703 s each on 16 vCPUs (AMD EPYC).", "ωB97X-D3(BJ) saddle search and vibrations, and single points in four functionals, in PySCF (38 atoms): 6,691 s on 16 vCPUs (AMD EPYC).", "ωB97X-D3(BJ) relaxation of a complex, its vibrations, and single points in four functionals, in PySCF (38 atoms): 12,055 s on 16 vCPUs (AMD EPYC)."]}